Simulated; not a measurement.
{"material": "F-43m BeTe(110) on Pm-3m SrTiO₃(110)", "family": "junctions of semiconductors and insulators", "design": {"substrate": "SrTiO3", "film": "BeTe", "fit": 1}, "method": "One abrupt interface between two stoichiometric slabs in vacuum, at 0 K, with the film strained to the substrate. Indices are on the axes of each space group's standard setting. Each crystal was relaxed beforehand in r²SCAN+rVV10 in VASP. The learned potential PET-MAD ranked its faces and endings, and with D3 chose the arrangement, and but for magnetic metals and some other magnets set the film's thinning and inner displacements and each slab's far face, which DFT holds as they are. r²SCAN+rVV10 in our DFT code (PAW, 480 eV, dipole correction) relaxed up to 6 Å on each side of the interface, and the same atoms of each slab alone, for up to three pairs of endings. The values are those of the pair with the highest work of separation less the cost of its two cuts, which is the potential's less what the bare slabs gain in DFT. Band edges are those of the unstrained bulk crystals in HSE06, plus any spin–orbit shift from r²SCAN in VASP, lined up by the atoms' potentials in each slab's middle, and followed to the interface along any field there.", "check_against_measurements": {"summary": "The valence offsets were compared with published measurements on 103 pairs, whatever face was measured, and the conduction offsets on 40, many of them derived from measured gaps. They were 0.91 and 0.93 eV off (root mean square). Half of the valence offsets were within 0.38 eV, but 19 missed by over 1 eV, and the worst by 3.9 eV. Sorted afterwards, those with a face that is said to be made neutral by a partly filled plane, or with a warning of a field, did no better than predicting no change, and those with a gap of over 6 eV were about 1.2 eV off. The work and the dipole are unchecked. About a fifth of the library was added after this comparison: most of its magnets, ordered alloys and semimetals, every crystal of over 24 atoms, and those with Pr, Nd or a noble gas.", "properties": {"valence offset": {"bar": "missed, with a mean error in a change of 0.92 eV, against a bar of 0.35 and 1.76 for predicting no change", "least_change_taken_as_resolved": "0.95 eV"}, "conduction offset": {"bar": "missed, with a mean error in a change of 0.70 eV, against a bar of 0.35 and 1.42 for predicting no change", "least_change_taken_as_resolved": "0.95 eV"}}}, "known_limit": "Our DFT code often warns that a k-mesh, which is shifted off Γ, lacks the crystal's symmetry. For 107 bulk crystals with that warning, the HSE06 gaps were within 0.1 eV of VASP's. Its effect on the slabs is untested.", "warnings": ["Nothing tests how far the two crystals would react in time, or whether this interface could be grown. Other faces, endings or oxygen contents can give very different values."], "caution": "Some of these results are doubtful; see the notes after them.", "substrate": {"formula": "SrTiO3", "space_group": "Pm-3m", "lattice_lengths_A": [3.902, 3.902, 3.902], "face": "(110)", "cells_in_the_ending": 1, "outer_planes_before_relaxing": "O, SrTiO at 1.4 Å, O₂ at 2.8 Å (the cut goes through a plane of O₂, and leaves it partly filled, with O)", "on_the_relaxed_bare_face": "each element's outermost atom lies at a depth of 0.0 Å for O, 1.0 Å for Ti and 1.0 Å for Sr", "hse06_gap_eV": 3.34, "r2scan_rvv10_gap_without_spin_orbit_coupling_eV": 2.27, "spin_orbit_coupling_included": true, "bare_ionisation_energy_eV": 7.16, "bare_electron_affinity_eV": 3.83}, "film": {"formula": "BeTe", "space_group": "F-43m", "lattice_lengths_A": [5.645, 5.645, 5.645], "face": "(110)", "cells_in_the_ending": 1, "outer_planes_before_relaxing": "BeTe, BeTe at 2.0 Å", "on_the_relaxed_bare_face": "each element's outermost atom lies at a depth of 0.0 Å for Te and 0.7 Å for Be", "note": "The lattice lengths are the unstrained crystal's, and the bare levels the strained film's.", "hse06_gap_eV": 2.38, "r2scan_rvv10_gap_without_spin_orbit_coupling_eV": 2.3, "spin_orbit_coupling_included": true, "bare_ionisation_energy_eV": 5.31, "bare_electron_affinity_eV": 2.92}, "fit": "1 cell of BeTe(110) on 1 of SrTiO₃(110), with [1-10] along [001], in 21.5 Å² and 55 atoms; the film is strained by −2.2% and −2.2% in the plane and +1.4% along its normal", "values": {"valence_offset_eV": 3.3, "conduction_offset_eV": 2.35, "work_of_separation_J_per_m2": 1.5, "shortest_distance_across_A": 1.56, "interface_dipole_eV": 1.44, "alignment": "staggered (type II), with the lower conduction edge in SrTiO₃ and the higher valence edge in BeTe"}, "standard_errors": {"valence_offset_eV": 0.2, "conduction_offset_eV": 0.2, "interface_dipole_eV": 0.2}, "definitions": {"valence_offset_eV": "The film's valence edge less the substrate's.", "conduction_offset_eV": "The film's conduction edge less the substrate's.", "work_of_separation_J_per_m2": "The energy to part the interface into two relaxed slabs, with the film still strained.", "shortest_distance_across_A": "The shortest distance between an atom of the substrate and one of the film.", "interface_dipole_eV": "How far joining raises the film's levels against the substrate's, from where a common vacuum level puts them.", "standard_errors": "Rough allowances for tied endings, a field in a slab, charge in r²SCAN's bands or a semimetal's gap on the k-mesh. They aren't statistical, and leave out the method's own error."}, "search": ["the learned potential PET-MAD, with D3's dispersion, relaxed 32 placings, and has a work of separation of 1.68 J/m² for this one", "SrTiO₃ ends, before relaxing and in one cell of its face, in O, SrTiO at 1.4 Å, O₂ at 2.8 Å (the cut goes through a plane of O₂, and leaves it partly filled, with O)", "BeTe ends, before relaxing and in one cell of its face, in BeTe, BeTe at 2.0 Å"], "other_endings": [], "bonding": "shortest distance across 1.56 Å (Be–O, the film's atom first); contacts within 1.17 times their covalent radii and 0.7 Å of both atoms' shortest: Be–O 4.6 per nm² at 1.56 Å, Te–Sr 4.6 per nm² at 3.27 Å", "structure": {"cell_A": [[3.902, 0.0, 0.0], [0.0, 5.518, 0.0], [0.0, 0.0, 51.84]], "symbols": "O Sr Ti O O O Sr Ti O O O Sr Ti O O O Sr Ti O O O Sr Ti O O O Sr Ti O O O Sr Ti O O Be Te Be Te Be Te Be Te Be Te Be Te Be Te Be Te Be Te Be Te", "substrate_atoms": 35, "positions_from_the_learned_potential_A": [[1.95, 4.44, 6.58], [0.0, 0.07, 7.66], [1.95, 3.03, 7.61], [0.0, 2.6, 7.48], [1.95, 1.2, 8.9], [1.95, 3.96, 9.16], [0.0, 2.79, 10.43], [1.95, 0.07, 10.38], [0.0, 5.5, 10.39], [1.95, 4.14, 11.78], [1.95, 1.38, 11.78], [0.0, 0.0, 13.16], [1.95, 2.76, 13.16], [0.0, 2.76, 13.16], [1.95, 1.38, 14.54], [1.95, 4.14, 14.54], [0.0, 2.76, 15.92], [1.95, 0.0, 15.92], [0.0, 0.0, 15.92], [1.95, 4.14, 17.3], [1.95, 1.38, 17.3], [0.0, 0.0, 18.68], [1.95, 2.76, 18.68], [0.0, 2.76, 18.68], [1.95, 1.44, 20.18], [1.95, 4.2, 20.01], [3.9, 2.79, 21.33], [1.94, 0.01, 21.46], [0.0, 5.5, 21.45], [1.96, 3.87, 22.62], [1.96, 0.96, 23.14], [3.89, 5.3, 24.31], [1.91, 2.71, 24.0], [0.01, 2.62, 23.92], [1.96, 3.94, 25.42], [0.02, 0.02, 44.59], [1.97, 4.42, 45.26], [1.97, 3.22, 43.13], [0.02, 1.79, 43.03], [0.02, 0.43, 41.02], [1.97, 4.54, 41.05], [1.97, 3.21, 39.03], [0.02, 1.8, 39.03], [0.02, 0.45, 37.01], [1.97, 4.56, 37.01], [1.97, 3.21, 34.98], [0.02, 1.8, 34.98], [0.02, 0.45, 32.96], [1.97, 4.56, 32.96], [1.97, 3.2, 30.92], [0.01, 1.8, 30.97], [0.02, 0.44, 28.96], [1.97, 4.55, 28.92], [1.97, 3.24, 26.8], [0.02, 1.73, 26.97]], "relaxed_positions_A": [[1.95, 4.44, 6.58], [0.0, 0.07, 7.66], [1.95, 3.03, 7.61], [0.0, 2.6, 7.48], [1.95, 1.2, 8.9], [1.95, 3.96, 9.16], [0.0, 2.79, 10.43], [1.95, 0.07, 10.38], [0.0, 5.5, 10.39], [1.95, 4.14, 11.78], [1.95, 1.38, 11.78], [0.0, 0.0, 13.16], [1.95, 2.76, 13.16], [0.0, 2.76, 13.16], [1.95, 1.38, 14.54], [1.95, 4.14, 14.54], [0.0, 2.76, 15.92], [1.95, 0.0, 15.92], [0.0, 0.0, 15.92], [1.95, 4.14, 17.3], [1.95, 1.38, 17.3], [0.0, 0.0, 18.68], [1.95, 2.76, 18.68], [0.0, 2.76, 18.68], [1.95, 1.43, 20.16], [1.95, 4.18, 19.99], [3.9, 2.78, 21.34], [1.95, 0.0, 21.46], [0.0, 5.5, 21.43], [1.95, 3.88, 22.61], [1.96, 0.99, 23.1], [3.9, 5.31, 24.3], [1.93, 2.73, 24.02], [0.01, 2.65, 23.9], [1.96, 3.99, 25.4], [0.01, 0.01, 44.6], [1.96, 4.41, 45.27], [1.97, 3.21, 43.14], [0.01, 1.78, 43.04], [0.01, 0.42, 41.03], [1.96, 4.53, 41.06], [1.96, 3.2, 39.04], [0.01, 1.79, 39.04], [0.01, 0.44, 37.02], [1.96, 4.55, 37.02], [1.96, 3.2, 34.99], [0.01, 1.79, 34.99], [0.01, 0.44, 32.97], [1.96, 4.55, 32.97], [1.96, 3.2, 30.94], [0.01, 1.79, 30.97], [0.01, 0.44, 28.96], [1.96, 4.54, 28.92], [1.96, 3.28, 26.79], [0.01, 1.73, 26.94]], "largest_force_eV_per_A": 0.028}, "notes_on_the_results": {"warnings": ["The slab of SrTiO₃ carries a field, by which its levels are put 0.13 eV lower at the interface than in its middle. The values are less sure for that.", "SrTiO₃'s bare levels, and so the dipole, are those of its partly filled plane, and may be far from a real surface's. So may the line-up, where the crystals hardly bond.", "In r²SCAN's narrower gaps the two crystals' bands overlap, so charge that passes between them may make the offsets too small."]}, "run_times": ["structure search with the learned potential PET-MAD and D3 (55 atoms): 120 s on 16 vCPUs (AMD EPYC).", "r²SCAN+rVV10 potentials and edges of a bulk crystal in our DFT code, 2 runs (2 to 5 atoms): 4 s each on 16 vCPUs (AMD EPYC).", "HSE06 band edges of a bulk crystal in our DFT code, 2 runs (2 to 5 atoms): 5 to 6 s each on 16 vCPUs (Intel Xeon).", "r²SCAN+rVV10 relaxation of a slab in our DFT code, 3 runs (20 to 55 atoms): 24 to 184 s each on 16 vCPUs (AMD EPYC).", "r²SCAN+rVV10 single point of a slab in our DFT code, 3 runs (20 to 55 atoms): 14 to 59 s each on 16 vCPUs (AMD EPYC)."]}